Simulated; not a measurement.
{"material": "I4/mcm W₅Si₃(101) on Cmc2₁ Si₂N₂O(110)", "family": "metals on semiconductors and insulators", "design": {"substrate": "Si2N2O", "film": "W5Si3", "fit": 1}, "method": "One abrupt interface between two stoichiometric slabs in vacuum, at 0 K, with the film strained to the substrate. Indices are on the axes of each space group's standard setting. Each crystal was relaxed beforehand in r²SCAN+rVV10 in VASP. The learned potential PET-MAD ranked its faces and endings, and with D3 chose the arrangement, and but for magnetic metals and some other magnets set the film's thinning and inner displacements and each slab's far face, which DFT holds as they are. r²SCAN+rVV10 in our DFT code (PAW, 480 eV, dipole correction) relaxed up to 6 Å on each side of the interface, and the same atoms of each slab alone, for up to three pairs of endings. The values are those of the pair with the highest work of separation less the cost of its two cuts, which is the potential's less what the bare slabs gain in DFT. Band edges are those of the unstrained bulk crystals in HSE06, plus any spin–orbit shift from r²SCAN in VASP, lined up by the atoms' potentials in each slab's middle, and followed to the interface along any field there.", "check_against_measurements": {"summary": "The barriers were compared with published measurements on 249 pairs, whatever face was measured and with a pair's two barriers related by its measured gap, and were 0.45 eV off for electrons and 0.53 for holes (root mean square), with the largest misses on wide gaps. Their differences between two substrates under one metal beat predicting none, though for electrons only narrowly without the gaps of over 5 eV, but those between two metals on one substrate didn't: they were 0.44 eV off against 0.38, though 70% of those measured at 0.2 eV or more had the right sign. The works were compared with those of 62 pairs, mostly from liquid drops on ceramics or glass and then raised by 28% (the median by which the solid metals' calculated surface energies exceed their liquids' measured surface tensions), and were 0.76 J/m² too high on average, most of all on nitrides, SiC and diamond, and their differences were worse than predicting none (1.04 against 0.54 J/m²). The dipole is unchecked. Where two metals' barriers were calculated to differ by 0.65 eV or more, the measured difference was typically a third of that, so a ranking of metals is the calculation's, and may not hold in real contacts. The 25 electron barriers that were calculated at 0.6 eV or less, with 1.5 eV or more for holes, were 0.5 eV too low on average. About a fifth of the library was added after this comparison: most of its magnets, ordered alloys and semimetals, every crystal of over 24 atoms, and those with Pr, Nd or a noble gas. Eleven electron barriers with those metals, seven of them Cr's, were then 0.77 eV off, or 0.43 without Cr on BN, which was 2.2 eV too low. Three more were stopped unfinished.", "properties": {"electron barrier": {"bar": "missed, with an error in a change of substrate of 0.63 eV, against a bar of 0.40 and 1.31 for predicting no change", "least_change_taken_as_resolved": "0.65 eV"}, "hole barrier": {"bar": "missed, with an error in a change of substrate of 0.80 eV, against a bar of 0.40 and 1.71 for predicting no change", "least_change_taken_as_resolved": "0.8 eV"}}, "failed": {"a barrier's change between two metals on one substrate": "an error of 0.44 eV, against a bar of 0.40 and 0.38 for predicting no change", "work of separation": "an error in a change of 1.04 J/m², against a bar of 0.45 and 0.54 for predicting no change"}}, "known_limit": "Against measurements of liquid metals on crystals with a gap, this method's works of separation did worse than predicting no change. They are those of ideal, clean faces, and can be many times the measured ones, above all on diamond, SiC and nitrides.", "warnings": ["Nothing tests how far the two crystals would react in time, or whether this interface could be grown. Other faces, endings or oxygen contents can give very different values."], "substrate": {"formula": "Si2N2O", "space_group": "Cmc2_1", "lattice_lengths_A": [8.874, 5.489, 4.849], "face": "(110)", "cells_in_the_ending": 1, "outer_planes_before_relaxing": "SiN, O at 0.6 Å, N at 1.2 Å, Si₂ at 1.6 Å", "on_the_relaxed_bare_face": "each element's outermost atom lies at a depth of 0.0 Å for N, 0.4 Å for Si and 0.5 Å for O", "hse06_gap_eV": 6.65, "r2scan_rvv10_gap_without_spin_orbit_coupling_eV": 5.54, "spin_orbit_coupling_included": false, "bare_ionisation_energy_eV": 7.83, "bare_electron_affinity_eV": 1.18}, "film": {"formula": "W5Si3", "space_group": "I4/mcm", "lattice_lengths_A": [9.595, 9.595, 4.925], "face": "(101)", "cells_in_the_ending": 1, "outer_planes_before_relaxing": "W, W at 0.7 Å, WSi at 1.2 Å, W₂Si at 1.5 Å", "on_the_relaxed_bare_face": "each element's outermost atom lies at a depth of 0.0 Å for W and 0.5 Å for Si", "note": "The lattice lengths are the unstrained crystal's, and the bare levels the strained film's.", "bare_work_function_eV": 4.39}, "fit": "1 cell of W₅Si₃(101) on 2 of Si₂N₂O(110), with [1-1-1] along [1-12], in 50.6 Å² and 128 atoms; the film is strained by +1.1% and −3.2% in the plane and +1.2% along its normal", "values": {"electron_barrier_eV": 3.91, "hole_barrier_eV": 2.74, "work_of_separation_J_per_m2": 2.83, "shortest_distance_across_A": 1.99, "interface_dipole_eV": -0.7}, "standard_errors": {"work_of_separation_J_per_m2": 0.15, "electron_barrier_eV": 0.32, "hole_barrier_eV": 0.32, "interface_dipole_eV": 0.51, "shortest_distance_across_A": 0.04}, "definitions": {"electron_barrier_eV": "The substrate's conduction edge less the Fermi level.", "hole_barrier_eV": "The Fermi level less the substrate's valence edge.", "work_of_separation_J_per_m2": "The energy to part the interface into two relaxed slabs, with the film still strained.", "shortest_distance_across_A": "The shortest distance between an atom of the substrate and one of the film.", "interface_dipole_eV": "How far joining raises the film's levels against the substrate's, from where a common vacuum level puts them.", "standard_errors": "Rough allowances for tied endings, a field in a slab, charge in r²SCAN's bands or a semimetal's gap on the k-mesh. They aren't statistical, and leave out the method's own error."}, "search": ["the learned potential PET-MAD, with D3's dispersion, relaxed 96 placings of 3 pairs of endings, and has a work of separation of 2.75 J/m² for this one", "Si₂N₂O ends, before relaxing and in one cell of its face, in SiN, O at 0.6 Å, N at 1.2 Å, Si₂ at 1.6 Å", "W₅Si₃ ends, before relaxing and in one cell of its face, in W, W at 0.7 Å, WSi at 1.2 Å, W₂Si at 1.5 Å"], "other_endings": ["in the same DFT with W₅Si₃ ending in W, WSi at 0.5 Å, W₂Si at 0.8 Å, Si at 1.1 Å, which ranks 0.05 J/m² behind: electron barrier 3.27 eV, hole barrier 3.39 eV, dipole +0.33 eV and work of separation 2.53 J/m², with a bare work function of 4.77 eV for W₅Si₃ and Si–N nearest across (its joined cell's furthest atom, of Si, moved 0.44 Å)", "in the same DFT with W₅Si₃ ending in WSi, W₂Si at 0.4 Å, Si at 0.7 Å, W at 1.1 Å, which ranks 0.27 J/m² behind: electron barrier 3.95 eV, hole barrier 2.70 eV, dipole −0.42 eV and work of separation 2.52 J/m², with a bare work function of 4.71 eV for W₅Si₃ and Si–N nearest across (its joined cell's furthest atom, of Si, moved 0.33 Å)", "another pair of endings ties with the first, in this ranking or in the potential's alone, so its values could have come first"], "bonding": "shortest distance across 1.99 Å (W–N, the film's atom first); contacts within 1.17 times their covalent radii and 0.7 Å of both atoms' shortest: W–N 5.9 per nm² at 1.99–2.54 Å, W–Si 4.0 per nm² at 2.61–2.64 Å", "structure": {"cell_A": [[4.849, 5.217, 0.0], [-4.849, 5.217, 0.0], [0.0, 0.0, 44.8]], "symbols": "N Si O N Si Si N O Si N N Si O N Si Si N O Si N N Si O N Si Si N O Si N N Si O N Si Si N O Si N N Si O N Si Si N O Si N N Si O N Si Si N O Si N N Si O N Si Si N O Si N N Si O N Si Si N O Si N Si W W Si W Si W W Si W W Si W Si W W Si W W Si W Si W W Si W W Si W Si W W Si W W Si W Si W W Si W W Si W Si W W", "substrate_atoms": 80, "positions_from_the_learned_potential_A": [[0.73, 2.26, 6.84], [2.23, 2.62, 7.26], [2.81, 4.1, 7.37], [-1.67, 6.68, 8.0], [0.03, 6.9, 8.24], [2.43, 5.22, 8.52], [-4.1, 5.41, 8.81], [0.22, 2.77, 9.48], [-0.0, 9.53, 9.93], [3.17, 4.71, 9.98], [0.75, 4.51, 11.47], [2.42, 4.88, 11.53], [-2.17, 6.39, 12.06], [3.17, 3.77, 12.62], [-0.0, 9.22, 12.94], [-2.43, 7.55, 13.17], [0.75, 2.56, 13.49], [0.25, 5.16, 14.05], [-0.0, 6.67, 14.59], [-1.68, 7.06, 14.65], [0.75, 1.61, 16.13], [-2.43, 7.21, 16.19], [2.68, 3.5, 16.73], [-1.68, 6.1, 17.29], [-0.0, 6.34, 17.6], [2.42, 4.66, 17.84], [0.75, 4.89, 18.16], [0.25, 2.27, 18.72], [-0.01, 9.0, 19.24], [3.17, 4.19, 19.31], [0.75, 3.94, 20.84], [2.42, 4.39, 20.85], [-2.35, 5.92, 21.26], [-1.68, 8.49, 21.91], [-0.0, 8.68, 22.21], [-2.45, 7.04, 22.41], [0.81, 2.16, 23.1], [0.29, 4.75, 23.46], [0.02, 6.29, 24.03], [-1.66, 6.57, 23.82], [0.73, 7.48, 6.84], [2.23, 7.84, 7.26], [-2.03, 4.1, 7.37], [3.18, 6.68, 8.0], [0.03, 1.68, 8.24], [-2.42, 5.22, 8.52], [0.75, 5.41, 8.81], [0.22, 7.99, 9.48], [-0.0, 4.31, 9.93], [-1.68, 4.71, 9.98], [-4.1, 4.51, 11.47], [-2.43, 4.88, 11.53], [2.68, 6.39, 12.06], [-1.68, 3.77, 12.62], [-0.0, 4.01, 12.94], [2.42, 7.55, 13.17], [0.75, 7.78, 13.49], [-4.59, 5.16, 14.05], [-0.0, 1.45, 14.59], [-1.68, 1.84, 14.65], [0.75, 6.82, 16.13], [2.42, 7.21, 16.19], [-2.17, 3.5, 16.73], [3.17, 6.1, 17.29], [-0.0, 1.12, 17.6], [-2.43, 4.66, 17.84], [-4.1, 4.89, 18.16], [0.25, 7.49, 18.72], [0.01, 3.78, 19.27], [-1.66, 4.17, 19.32], [0.77, 9.11, 20.75], [-2.43, 4.34, 20.85], [2.67, 5.92, 21.35], [-1.66, 3.3, 22.02], [0.01, 3.56, 22.38], [2.43, 7.04, 22.51], [0.76, 7.28, 22.81], [0.29, 9.92, 23.21], [-0.01, 0.82, 24.06], [3.15, 6.47, 23.97], [1.6, 4.14, 37.96], [4.03, 4.76, 37.51], [-0.12, 2.35, 37.62], [-0.01, 7.58, 37.74], [-0.67, 5.09, 37.28], [-3.22, 5.52, 37.31], [2.05, 6.33, 36.76], [-2.23, 7.64, 36.29], [-1.72, 3.2, 35.83], [0.66, 8.9, 35.5], [-0.01, 1.31, 35.43], [-0.09, 6.54, 35.39], [0.69, 4.11, 35.26], [3.15, 4.54, 35.05], [-2.24, 5.34, 34.65], [2.1, 6.58, 34.0], [1.57, 2.14, 33.57], [-0.82, 7.83, 33.33], [-0.09, 0.22, 33.21], [-0.07, 5.44, 33.2], [-0.82, 3.04, 33.12], [1.55, 8.72, 32.84], [2.08, 4.28, 32.43], [-2.23, 5.51, 31.78], [3.15, 6.29, 31.37], [0.67, 6.75, 31.12], [-0.07, 9.57, 31.0], [-0.08, 4.35, 31.0], [0.66, 1.96, 30.88], [-1.7, 7.64, 30.62], [-2.25, 3.21, 30.24], [2.09, 4.45, 29.56], [-3.31, 5.24, 29.17], [-0.82, 5.69, 28.96], [-0.11, 8.53, 28.73], [-0.08, 3.27, 28.82], [-0.81, 0.89, 28.65], [1.54, 6.59, 28.53], [-2.7, 7.4, 28.05], [-2.28, 3.34, 27.43], [3.29, 4.02, 26.57], [0.82, 4.61, 26.9], [0.08, 7.25, 26.48], [-0.18, 2.39, 26.44], [-4.18, 5.27, 26.53], [-1.63, 5.47, 26.47], [2.53, 6.36, 25.86], [-2.78, 7.32, 25.32]], "relaxed_positions_A": [[0.73, 2.26, 6.84], [2.23, 2.62, 7.26], [2.81, 4.1, 7.37], [-1.67, 6.68, 8.0], [0.03, 6.9, 8.24], [2.43, 5.22, 8.52], [-4.1, 5.41, 8.81], [0.22, 2.77, 9.48], [-0.0, 9.53, 9.93], [3.17, 4.71, 9.98], [0.75, 4.51, 11.47], [2.42, 4.88, 11.53], [-2.17, 6.39, 12.06], [3.17, 3.77, 12.62], [-0.0, 9.22, 12.94], [-2.43, 7.55, 13.17], [0.75, 2.56, 13.49], [0.25, 5.16, 14.05], [-0.0, 6.67, 14.59], [-1.68, 7.06, 14.65], [0.75, 1.61, 16.13], [-2.43, 7.21, 16.19], [2.68, 3.5, 16.73], [-1.68, 6.1, 17.29], [-0.0, 6.34, 17.6], [2.42, 4.66, 17.84], [0.75, 4.89, 18.16], [0.25, 2.27, 18.72], [-0.01, 9.0, 19.24], [3.17, 4.19, 19.32], [0.74, 3.95, 20.85], [2.42, 4.39, 20.86], [-2.36, 5.92, 21.26], [-1.68, 8.49, 21.92], [-0.0, 8.67, 22.21], [-2.46, 7.04, 22.42], [0.81, 2.16, 23.13], [0.3, 4.75, 23.48], [0.01, 6.28, 24.04], [-1.67, 6.56, 23.83], [0.73, 7.48, 6.84], [2.23, 7.84, 7.26], [-2.03, 4.1, 7.37], [3.18, 6.68, 8.0], [0.03, 1.68, 8.24], [-2.42, 5.22, 8.52], [0.75, 5.41, 8.81], [0.22, 7.99, 9.48], [-0.0, 4.31, 9.93], [-1.68, 4.71, 9.98], [-4.1, 4.51, 11.47], [-2.43, 4.88, 11.53], [2.68, 6.39, 12.06], [-1.68, 3.77, 12.62], [-0.0, 4.01, 12.94], [2.42, 7.55, 13.17], [0.75, 7.78, 13.49], [-4.59, 5.16, 14.05], [-0.0, 1.45, 14.59], [-1.68, 1.84, 14.65], [0.75, 6.82, 16.13], [2.42, 7.21, 16.19], [-2.17, 3.5, 16.73], [3.17, 6.1, 17.29], [-0.0, 1.12, 17.6], [-2.43, 4.66, 17.84], [-4.1, 4.89, 18.16], [0.25, 7.49, 18.72], [0.01, 3.78, 19.28], [-1.66, 4.17, 19.32], [0.77, 9.1, 20.75], [-2.44, 4.34, 20.85], [2.67, 5.91, 21.37], [-1.66, 3.31, 22.03], [0.01, 3.57, 22.4], [2.43, 7.04, 22.53], [0.76, 7.28, 22.81], [0.29, 9.92, 23.19], [-0.01, 0.81, 24.06], [3.16, 6.48, 23.99], [1.61, 4.23, 38.01], [4.04, 4.85, 37.56], [-0.11, 2.44, 37.67], [-0.0, 7.67, 37.79], [-0.66, 5.18, 37.33], [-3.21, 5.61, 37.36], [2.06, 6.42, 36.81], [-2.23, 7.72, 36.34], [-1.72, 3.29, 35.88], [0.66, 8.98, 35.54], [-0.0, 1.4, 35.47], [-0.09, 6.63, 35.44], [0.69, 4.2, 35.31], [3.15, 4.63, 35.1], [-2.23, 5.42, 34.7], [2.1, 6.66, 34.05], [1.57, 2.23, 33.61], [-0.81, 7.91, 33.37], [-0.08, 0.31, 33.25], [-0.07, 5.52, 33.25], [-0.81, 3.12, 33.17], [1.55, 8.81, 32.89], [2.08, 4.37, 32.48], [-2.23, 5.6, 31.83], [3.15, 6.38, 31.42], [0.67, 6.84, 31.16], [-0.07, 9.66, 31.05], [-0.07, 4.44, 31.05], [0.68, 2.05, 30.92], [-1.69, 7.72, 30.64], [-2.26, 3.31, 30.34], [2.13, 4.55, 29.65], [-3.3, 5.3, 29.17], [-0.81, 5.77, 29.03], [-0.07, 8.6, 28.73], [-0.09, 3.36, 28.85], [-0.8, 0.98, 28.7], [1.56, 6.63, 28.48], [-2.69, 7.5, 28.11], [-2.29, 3.43, 27.44], [3.3, 4.07, 26.6], [0.86, 4.66, 26.92], [0.06, 7.32, 26.46], [-0.15, 2.47, 26.52], [-4.17, 5.37, 26.49], [-1.6, 5.54, 26.49], [2.6, 6.42, 25.9], [-2.76, 7.36, 25.33]], "largest_force_eV_per_A": 0.075}, "run_times": ["structure search with the learned potential PET-MAD and D3 (128 atoms): 711 s on 16 vCPUs (AMD EPYC).", "r²SCAN+rVV10 potentials and edges of a bulk crystal in our DFT code (10 atoms): 12 s on 16 vCPUs (AMD EPYC).", "HSE06 band edges of a bulk crystal in our DFT code (10 atoms): 7 s on 16 vCPUs (AMD EPYC).", "r²SCAN+rVV10 relaxation of a slab in our DFT code, 7 runs (48 to 128 atoms): 30 to 408 s each on 16 vCPUs (AMD EPYC, Intel Xeon).", "r²SCAN+rVV10 single point of a slab in our DFT code, 7 runs (48 to 128 atoms): 55 to 297 s each on 16 vCPUs (AMD EPYC, Intel Xeon)."]}